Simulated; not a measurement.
{"formula": "Ca2Zn2Al", "space_group": "Immm", "property": "Bader charges", "method": {"name": "r²SCAN, with Bader's analysis of the density", "program": "our DFT code", "known_error": "In our tests on over 100 crystals, our DFT code's and VASP's mean charges of an element differed by 0.01 e in the median, and by about 0.3 e at most, in perchlorates, where our DFT code's match a calculation with all the electrons."}, "notes": ["A Bader charge is not an oxidation state: in a salt it's usually smaller, and in an alloy it also counts how the atoms share the space.", "Our own script averages the atoms' charges, and gives any maximum of the density on a bond between two like atoms of a non-metal or metalloid to those atoms.", "Electrons between the atoms, as in an electride, count as an atom's unless the density has a maximum there."], "caution": "The crystal's structure or ground state is in some doubt; see the notes after the results.", "values": {"mean_charges_e": {"Ca": 1.32, "Zn": -1.17, "Al": -0.3}, "mean_basin_volumes_Å3": {"Ca": 15.7, "Zn": 28.0, "Al": 26.8}}, "structure": {"cell": {"a": 4.425, "b": 5.457, "c": 9.452}, "sites": [["Ca", "4i", 0, 0, 0.3034], ["Zn", "4g", 0, 0.2609, 0], ["Al", "2b", 0, 0.5, 0.5]], "relaxed_in": "r²SCAN", "starting_structure": "a guess, made by putting other elements into another crystal's structure, and relaxing or resizing it with learned potentials"}, "ground_state": {"method": "r²SCAN", "program": "our DFT code", "energy_above_hull_meV_per_atom": 0, "magnetic_order": "none"}, "notes_on_the_results": {"notes": ["The remaining notes are on the crystal's structure and ground state.", "Learned potentials relaxed some other structures of this formula and put them higher, and DFT didn't calculate them, so one may still be lower."]}, "run_times": {"this_property": ["Our DFT code, r²SCAN single point with Bader charges (5 atoms, 784 k-points): 12 s on 4 vCPUs (AMD EPYC)."]}}